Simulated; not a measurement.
{"formula": "CaRh6Sn3Si", "space_group": "P-6m2", "property": "plasma frequency and Fermi velocity", "method": {"name": "r²SCAN", "program": "The DFT code and BoltzTraP2 26.3.1", "known_error": "In our tests on 28 metals, its plasma frequencies missed the measured ones by 13% in the median and were mostly too high, most of all in the magnets Fe and FeSn, at 1.7 and 2.6 times the measured."}, "notes": ["BoltzTraP2 interpolated the bands from 108 irreducible k-points. The sums over the Fermi surface are at 300 K, without spin–orbit coupling. The plasma frequency is Drude's, unscreened. All electrons are taken to have one mean free path λ, which isn't calculated. Correlations that make electrons heavier are left out."], "values": {"plasma_frequency_eV": 3.03, "rms_fermi_velocity_1e5_m_per_s": 3.17, "resistivity_times_mean_free_path_1e-16_ohm_m2": 20.6, "lowest_plasma_frequency_eV": 2.95, "highest_plasma_frequency_eV": 3.07, "resistivity_times_mean_free_path_along_best_axis_1e-16_ohm_m2": 18.8, "resistivity_times_mean_free_path_along_worst_axis_1e-16_ohm_m2": 25.4}, "structure": {"cell": {"a": 7.465, "c": 3.904}, "sites": [["Ca", "1a", 0, 0, 0], ["Rh", "3j", 0.5215, 0.4785, 0], ["Rh", "3k", 0.2109, 0.7891, 0.5], ["Sn", "3k", 0.8062, 0.1938, 0.5], ["Si", "1c", "1/3", "2/3", 0]], "relaxed_in": "r²SCAN", "starting_structure": "a guess, made by putting other elements into another crystal's structure, and relaxing or resizing it with learned potentials"}, "ground_state": {"method": "r²SCAN", "program": "dft", "energy_above_hull_meV_per_atom": 0, "magnetic_order": "none"}, "notes_on_the_results": {"notes": ["The plasma frequency is 3.07 eV in the ab plane and 2.95 along c, with a root mean square of 3.03. On their own k-mesh, these sums have 0.60 states per eV and atom at the Fermi level.", "The resistivity times λ is 18.8 × 10⁻¹⁶ Ω m² in the ab plane and 25.4 along c, with a harmonic mean of 20.6."]}, "run_times": {"this_property": ["r²SCAN single point with band energies (11 atoms, 270 k-points, bands at 56 k-points): 28 s on 4 vCPUs (AMD EPYC).", "r²SCAN single point with band energies, 2 runs (11 atoms, 270 k-points): 13 s (bands at 108 k-points) and 35 s (bands at 320 k-points) on 16 vCPUs (AMD EPYC).", "BoltzTraP2, band interpolation and Boltzmann transport, 2 runs (11 atoms, 7 bands): 5 s (56 irreducible k-points) and 5 s (108 irreducible k-points) on 4 vCPUs (AMD EPYC).", "Together these used 15 vCPU-minutes."]}}